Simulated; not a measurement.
{"subject": "Diffusion of C as an interstitial along the coincidence interface of Al-terminated θ-CuAl2(001) with two sheets of graphene", "series": ["Interstitials diffusing along the coincidence interface of Al-terminated θ-CuAl2(001) with two sheets of graphene, in which the moving element changes", "Diffusion of C as an interstitial along interfaces of CuAl2 (θ phase), in which the liner or cap changes"], "method": "Plane-wave PAW r²SCAN+rVV10, at a cutoff of 450 eV, with no spin–orbit coupling, zero-point energy, tunnelling or entropy. The periodic cell has 170 sites and one defect, 8.5 Å from its images. Its size is fixed, as are the atoms at its second interface, 13.3 Å away through the CuAl2 and 6.4 Å on the other side. The sheets were kept from sliding as a whole. The perfect crystal's cell has 96 sites, and meshes that are about as dense. A learned potential proposed the defect's forms and the hops between them, some of several atoms at once, from 4.5 Å into the CuAl2, where heights are negative, to 1.0 Å beyond the interface. The guest wasn't tried on the sites of the C or inside that, where it may lie lower. An optimiser of ours then relaxed on r²SCAN+rVV10's forces the forms that might be lowest, and the forms and saddles of the lowest routes, aiming at 0.03 eV/Å, on 5 k-points and with a Gaussian smearing of 0.25 eV. Those runs had no spin. Hops in which atoms pass from site to site in a ring round the cell, or that take an antisite about half its width from the rest of the defect, were left out. Each relaxed hop was traced from end to end, in steps that move no atom by more than about 1 Å, so a short one may have no points but its ends and its top. No frequencies were calculated. Each energy is a single point on 27 k-points, with a search for lower electronic states, extrapolated from a smearing of 0.15 eV. There the program solves a few k-points and interpolates to the rest, and the search's trials take a coarser mesh. The other methods are such single points on r²SCAN+rVV10's deciding structures, on 27 k-points, scaled to their own volume of CuAl2: rev-vdW-DF2 (390 eV, lengths × 1.0121) and RPBE+D4 (390 eV, lengths × 0.9952). Lengths, charges and moments are r²SCAN+rVV10's. A route is a chain of hops that carries C on without end, at least partly along the named direction, and its migration barrier is its highest point over that defect's lowest form. Each migration barrier counts from the lowest state in its own cell, so where the interface binds the mover it can have a higher one than the crystal and still carry more.", "known_errors": "In random cases without a gap, a second search, twice as hard and on another potential, changed the easiest direction's value by 0.03 eV on average (2% of the mean value), and by over 0.1 eV in 4 of 32, and the other direction's by 0.02 eV on average (1% of the mean value), and by over 0.1 eV in 3 of 32. In tests, mostly of metals' grain boundaries, a new search in a cell of about twice the area changed the easiest direction's value by 0.15 eV on average (8% of the mean value), and by over 0.1 eV in 7 of 12, and the other direction's by 0.13 eV on average (6% of the mean value), and by over 0.1 eV in 3 of 11. One ordered boundary or interface at 0 K isn't a real one, which is more disordered and has many routes.", "lab_check": "This sort missed its lab check, of activation energies along wires' interfaces. Differences between liners or caps were off by 0.39 eV, or 128% of their measured size. Real liners and caps are often amorphous, and ours are crystals.", "clean_interface": {"method": "r²SCAN+rVV10", "surface_cells_of_wire_and_partner": [3, 20], "angle_between_their_shortest_lattice_vectors_deg": 15.0, "wire_strain_percent": 0, "partner_principal_strains_percent": [3.5, -0.4], "wire_thickness_A": 13.3, "partner_thickness_A": 6.5, "wire_atoms_in_a_full_layer": 18, "wire_atoms_added_at_the_interface": 0, "wires_outer_layers": [{"atoms": 12, "spacing_from_the_partners_first_layer_A": 3.49}, {"atoms": 6, "spacing_from_the_partners_first_layer_A": 4.45}], "pairs_across_the_interface": {"Al-C": {"shortest_A": 3.5}, "Cu-C": {"shortest_A": 4.48}}, "work_of_separation_J_m2": 0.35, "work_of_parting_one_layer_within_the_wire_J_m2": 2.4, "found_by": "learned potentials' searches over translations and the number of the wire's formula units, with the lowest forms relaxed in r²SCAN+rVV10. The orientation and termination were chosen, and the interface was kept sharp."}, "doubts": ["Some of these results are doubtful; see the notes after them."], "in_the_perfect_crystal": [{"defect": "C as an interstitial", "searched": {"PET-MAD": {"starts": 31, "forms": 3, "paths": 67}, "r²SCAN+rVV10": {"forms": 1, "paths": 1, "further_tops_looked_at": 4}}, "forms": [{"form": "A", "C": {"neighbours_A": {"Al": [1.95, 1.95, 1.95, 1.96]}, "next_atom_beyond_those_A": 3.03, "Voronoi_volume_A3": 10.7, "Bader_charge_e": -2.74}, "over_the_lowest_form_eV": {"r²SCAN+rVV10": 0.0}}], "main_hops": [{"hop": 1, "between_forms": ["A", "A"], "atoms_that_move_A": [["C", 2.39]], "C_at_the_top": {"neighbours_A": {"Al": [1.95, 1.96, 2.08, 2.36, 2.37], "Cu": [2.26, 2.26]}, "next_atom_beyond_those_A": 3.06, "Voronoi_volume_A3": 9.3, "Bader_charge_e": -2.75}, "top_over_its_two_ends_eV": {"r²SCAN+rVV10": [0.84, 0.84]}, "top_over_the_lowest_form_eV": {"r²SCAN+rVV10": 0.84}}], "lowest_route_in_any_direction": {"hops_in_a_repeat": 2, "repeat_A": 4.79, "highest_hop": 1, "migration_barrier_eV": {"r²SCAN+rVV10": 0.84, "rev-vdW-DF2": 0.8, "RPBE+D4": 0.87}}}], "at_the_interface": [{"defect": "C as an interstitial", "searched": {"PET-MAD": {"starts": 191, "forms": 110, "paths": 403}, "r²SCAN+rVV10": {"forms": 23, "paths": 7, "further_tops_looked_at": 55}}, "forms": [{"form": "A", "C": {"height_A": -1.13, "neighbours_A": {"Cu": [1.99], "Al": [2.04, 2.05, 2.05, 2.05]}, "next_atom_beyond_those_A": 3.14, "Voronoi_volume_A3": 11.3, "Bader_charge_e": -2.7}, "over_the_lowest_form_eV": {"r²SCAN+rVV10": 0.0}}, {"form": "B", "C": {"height_A": -1.13, "neighbours_A": {"Cu": [1.99], "Al": [2.04, 2.05, 2.05, 2.06]}, "next_atom_beyond_those_A": 3.14, "Voronoi_volume_A3": 11.3, "Bader_charge_e": -2.7}, "over_the_lowest_form_eV": {"r²SCAN+rVV10": 0.01}}, {"form": "C", "C": {"height_A": -1.7, "neighbours_A": {"Al": [1.93, 1.96, 1.98, 2.23], "Cu": [2.14]}, "next_atom_beyond_those_A": 3.02, "Voronoi_volume_A3": 12.0}, "over_the_lowest_form_eV": {"r²SCAN+rVV10": 0.11}}, {"form": "D", "C": {"height_A": -1.97, "neighbours_A": {"Al": [1.96, 2.03, 2.03, 2.06], "Cu": [2.29, 2.3]}, "next_atom_beyond_those_A": 3.58, "Voronoi_volume_A3": 11.4}, "over_the_lowest_form_eV": {"r²SCAN+rVV10": 0.12}}, {"form": "E", "C": {"height_A": -1.72, "neighbours_A": {"Al": [1.93, 1.96, 1.98, 2.22], "Cu": [2.14]}, "next_atom_beyond_those_A": 3.0, "Voronoi_volume_A3": 11.9}, "over_the_lowest_form_eV": {"r²SCAN+rVV10": 0.12}}, {"form": "F", "C": {"height_A": -1.71, "neighbours_A": {"Al": [1.94, 1.96, 1.98, 2.22], "Cu": [2.15]}, "next_atom_beyond_those_A": 3.0, "Voronoi_volume_A3": 12.0}, "over_the_lowest_form_eV": {"r²SCAN+rVV10": 0.12}}, {"form": "G", "C": {"height_A": -1.71, "neighbours_A": {"Al": [1.94, 1.97, 1.98, 2.22], "Cu": [2.15]}, "next_atom_beyond_those_A": 3.0, "Voronoi_volume_A3": 12.0}, "over_the_lowest_form_eV": {"r²SCAN+rVV10": 0.13}}], "main_hops": [{"hop": 1, "between_forms": ["B", "C"], "atoms_that_move_A": [["C", 1.96]], "C_at_the_top": {"height_A": -1.15, "neighbours_A": {"Al": [1.91, 1.94], "Cu": [1.96]}, "next_atom_beyond_those_A": 2.79, "Voronoi_volume_A3": 14.0}, "top_over_its_two_ends_eV": {"r²SCAN+rVV10": [1.14, 1.04]}, "top_over_the_lowest_form_eV": {"r²SCAN+rVV10": 1.15}}, {"hop": 2, "between_forms": ["A", "E"], "atoms_that_move_A": [["C", 1.95]], "C_at_the_top": {"height_A": -1.16, "neighbours_A": {"Al": [1.91, 1.94], "Cu": [1.95]}, "next_atom_beyond_those_A": 2.79, "Voronoi_volume_A3": 14.1}, "top_over_its_two_ends_eV": {"r²SCAN+rVV10": [1.16, 1.04]}, "top_over_the_lowest_form_eV": {"r²SCAN+rVV10": 1.16}}, {"hop": 3, "between_forms": ["A", "G"], "atoms_that_move_A": [["C", 2.0]], "C_at_the_top": {"height_A": -1.15, "neighbours_A": {"Al": [1.91, 1.93], "Cu": [1.96]}, "next_atom_beyond_those_A": 2.83, "Voronoi_volume_A3": 14.0}, "top_over_its_two_ends_eV": {"r²SCAN+rVV10": [1.19, 1.06]}, "top_over_the_lowest_form_eV": {"r²SCAN+rVV10": 1.19}}, {"hop": 4, "between_forms": ["F", "B"], "atoms_that_move_A": [["C", 1.98]], "C_at_the_top": {"height_A": -1.14, "neighbours_A": {"Al": [1.91, 1.93], "Cu": [1.96]}, "next_atom_beyond_those_A": 2.83, "Voronoi_volume_A3": 14.1}, "top_over_its_two_ends_eV": {"r²SCAN+rVV10": [1.08, 1.19]}, "top_over_the_lowest_form_eV": {"r²SCAN+rVV10": 1.2}}], "lowest_route_along_[010]": {"hops_in_a_repeat": 6, "repeat_A": {"[010]": 5.99, "[-100]": 5.99}, "highest_hop": 4, "migration_barrier_eV": {"r²SCAN+rVV10": 1.2, "rev-vdW-DF2": 1.07, "RPBE+D4": 1.09}}, "lowest_route_along_[-100]": {"hops_in_a_repeat": 6, "repeat_A": {"[010]": 5.99, "[-100]": 5.99}, "highest_hop": 4, "migration_barrier_eV": {"r²SCAN+rVV10": 1.2, "rev-vdW-DF2": 1.07, "RPBE+D4": 1.09}}}], "result": {"in the perfect crystal": {"migration_barrier_eV": {"r²SCAN+rVV10": 0.84, "rev-vdW-DF2": 0.8, "RPBE+D4": 0.87}}, "along [010]": {"migration_barrier_eV": {"r²SCAN+rVV10": 1.2, "rev-vdW-DF2": 1.07, "RPBE+D4": 1.09}}, "along [-100]": {"migration_barrier_eV": {"r²SCAN+rVV10": 1.2, "rev-vdW-DF2": 1.07, "RPBE+D4": 1.09}}, "segregation_energy_eV_negative_if_bound": {"r²SCAN+rVV10": 0.07, "rev-vdW-DF2": 0.17, "RPBE+D4": 0.03}, "easiest_top_over_the_lowest_state_in_the_perfect_crystal_eV": {"r²SCAN+rVV10": 1.27, "rev-vdW-DF2": 1.24, "RPBE+D4": 1.12}, "easiest_direction_less_the_perfect_crystal_eV": {"r²SCAN+rVV10": 0.37, "rev-vdW-DF2": 0.28, "RPBE+D4": 0.23}, "agreement": "The methods agree on the sign. In r²SCAN+rVV10, rev-vdW-DF2 and RPBE+D4 the migration barrier is higher along the interface. They span 0.14 eV, or 38% of the largest.", "with_the_segregation_energy_counted": {"about": "That difference plus the segregation energy is the change in the activation energy of the flux that this defect carries, while it's dilute and in equilibrium with the perfect crystal. A strongly bound one soon fills its sites, and then gains less. Another defect may carry more.", "easiest_direction_less_the_perfect_crystal_eV": {"r²SCAN+rVV10": 0.44, "rev-vdW-DF2": 0.44, "RPBE+D4": 0.26}, "agreement": "The methods agree on the sign. In r²SCAN+rVV10, rev-vdW-DF2 and RPBE+D4 that flux has a higher activation energy along the interface. They span 0.18 eV, or 41% of the largest."}, "log10_rates": {"about": "The common logarithm of (kT/h) exp(−E/kT), per second, with that migration barrier as E. The prefactor is assumed, and entropies and correlation are left out, so it may be off by a few powers of ten. It's for a defect that is already there.", "at_100_C": {"easiest direction": {"r²SCAN+rVV10": -3.3, "rev-vdW-DF2": -1.6, "RPBE+D4": -1.8, "spread": 1.7}, "perfect crystal": {"r²SCAN+rVV10": 1.5, "rev-vdW-DF2": 2.1, "RPBE+D4": 1.1, "spread": 1.0}}, "at_400_C": {"easiest direction": {"r²SCAN+rVV10": 4.2, "rev-vdW-DF2": 5.1, "RPBE+D4": 5.0, "spread": 0.9}, "perfect crystal": {"r²SCAN+rVV10": 6.9, "rev-vdW-DF2": 7.2, "RPBE+D4": 6.6, "spread": 0.6}}}}, "structures": {"of": "C as an interstitial, at the interface, relaxed in r²SCAN+rVV10", "cell_A": [[5.9905, 5.9905, 0.0], [-11.981, 5.9905, 0.0], [-0.4196, -0.4196, 19.7198]], "interface_at_z_A": 9.86, "symbols": "Cu Cu Cu Cu Cu Cu Al Al Al Al Al Al Al Al Al Al Al Al C C C C C C C C C C C C C C C C C C C C C C C C C C C C C C C C C C C C C C C C Cu Cu Cu Cu Cu Cu Al Al Al Al Al Al Al Al Al Al Al Al Cu Cu Cu Cu Cu Cu Al Al Al Al Al Al Al Al Al Al Al Al Cu Cu Cu Cu Cu Cu Al Al Al Al Al Al Al Al Al Al Al Al Cu Cu Cu Cu Cu Cu Al Al Al Al Al Al Al Al Al Al Al C C C C C C C C C C C C C C C C C C C C C C C C C C C C C C C C C C C C C C C C Al C", "lowest_form_A": [[-6.97, 6.8, 17.23], [-3.97, 9.79, 17.23], [-1.1, 0.68, 17.24], [1.9, 3.67, 17.24], [-0.97, 6.79, 17.23], [-3.96, 3.79, 17.23], [-6.03, 8.82, 18.49], [-7.94, 4.73, 18.48], [-3.03, 7.73, 18.48], [-10.98, 5.79, 18.49], [-0.11, 2.76, 18.49], [3.98, 4.66, 18.49], [-9.06, 7.68, 18.49], [1.02, 5.77, 18.49], [-6.03, 2.82, 18.48], [-1.94, 4.73, 18.49], [-3.09, 1.7, 18.49], [-4.93, 5.83, 18.48], [-3.65, 8.9, 14.98], [-4.06, 10.3, 15.0], [-5.46, 10.7, 14.94], [-11.84, 6.1, 14.95], [2.34, 5.91, 14.92], [1.93, 7.3, 14.92], [0.55, 7.71, 14.94], [-5.86, 3.11, 14.93], [-7.25, 3.51, 14.92], [-7.66, 4.9, 14.93], [-9.04, 5.32, 14.94], [-9.45, 6.7, 14.92], [-10.84, 7.1, 14.92], [0.73, 2.5, 14.94], [-1.26, 0.52, 15.0], [-1.66, 1.92, 14.94], [-3.06, 2.31, 14.94], [-3.46, 3.71, 14.98], [-4.86, 4.11, 14.96], [-5.25, 5.51, 14.93], [-6.65, 5.9, 14.96], [-7.05, 7.3, 14.98], [-8.45, 7.71, 14.94], [-8.84, 9.1, 14.94], [-0.66, 2.91, 14.92], [-1.06, 4.31, 14.92], [-2.45, 4.72, 14.94], [-2.86, 6.1, 14.93], [-4.25, 6.51, 14.92], [-4.66, 7.9, 14.93], [-6.04, 8.31, 14.94], [-6.45, 9.7, 14.92], [-7.85, 10.1, 14.92], [3.72, 5.5, 14.94], [1.74, 3.51, 15.0], [1.33, 4.91, 14.95], [-0.06, 5.3, 14.94], [-0.46, 6.7, 15.0], [-1.86, 7.11, 14.98], [-2.26, 8.5, 14.94], [-3.99, 9.76, 19.61], [-7.0, 6.77, 19.6], [1.95, 3.73, 19.62], [-1.04, 0.72, 19.61], [-4.0, 3.77, 19.58], [-1.0, 6.76, 19.6], [-8.63, 6.24, 1.1], [-4.54, 8.14, 1.11], [-5.64, 5.15, 1.06], [-7.55, 9.21, 1.1], [3.34, 6.2, 1.12], [1.43, 2.11, 1.12], [-5.64, 11.11, 1.11], [-1.54, 3.21, 1.07], [-2.64, 6.25, 1.07], [1.46, 8.11, 1.07], [0.34, 5.12, 1.11], [-1.53, 9.23, 1.11], [-6.59, 7.19, 2.29], [-3.59, 10.18, 2.29], [-0.6, 1.16, 2.3], [2.39, 4.16, 2.3], [-0.59, 7.18, 2.28], [-3.59, 4.18, 2.21], [-5.63, 9.22, 3.47], [-7.57, 5.17, 3.5], [-2.63, 8.15, 3.48], [-10.55, 6.22, 3.5], [0.38, 3.18, 3.51], [4.42, 5.12, 3.49], [-8.62, 8.13, 3.5], [1.44, 6.2, 3.49], [-5.65, 3.22, 3.41], [-1.52, 5.14, 3.42], [-2.63, 2.12, 3.42], [-4.56, 6.24, 3.41], [-3.6, 10.18, 4.69], [-6.59, 7.19, 4.7], [2.4, 4.16, 4.71], [-0.59, 1.17, 4.72], [-3.59, 4.18, 4.51], [-0.59, 7.18, 4.7], [-8.63, 6.2, 5.91], [-4.56, 8.13, 5.81], [-5.69, 5.09, 5.73], [-7.54, 9.22, 5.88], [3.36, 6.21, 5.83], [1.43, 2.17, 5.94], [-5.63, 11.12, 5.88], [-1.49, 3.27, 5.74], [-2.64, 6.26, 5.75], [-4.54, 2.11, 5.75], [0.4, 5.2, 5.87], [-1.59, 9.16, 5.86], [-6.55, 7.11, 7.17], [-3.57, 10.14, 7.19], [-0.65, 1.25, 7.2], [2.38, 4.22, 7.23], [-0.6, 7.18, 7.22], [-3.59, 4.18, 6.74], [-5.66, 9.21, 8.12], [-7.34, 4.89, 8.03], [-4.61, 5.93, 8.29], [-10.52, 6.26, 8.14], [0.13, 3.49, 8.05], [4.52, 5.09, 8.11], [-8.64, 8.07, 8.14], [1.7, 6.46, 8.04], [-5.33, 3.18, 8.31], [-1.87, 5.22, 8.33], [-2.58, 2.48, 8.34], [-3.58, 8.97, 11.65], [-8.56, 3.99, 11.65], [-5.38, 10.77, 11.64], [-10.36, 5.78, 11.64], [2.41, 5.98, 11.66], [-2.57, 0.99, 11.67], [0.62, 7.78, 11.66], [-4.37, 2.79, 11.69], [-7.17, 3.58, 11.67], [-6.17, 4.58, 11.69], [-8.97, 5.38, 11.64], [-7.97, 6.38, 11.65], [-10.77, 7.18, 11.65], [-9.76, 8.18, 11.65], [-1.18, 0.59, 11.66], [-0.18, 1.59, 11.66], [-2.98, 2.38, 11.68], [-1.98, 3.39, 11.69], [-4.78, 4.18, 11.71], [-3.77, 5.18, 11.71], [-6.57, 5.98, 11.67], [-5.57, 6.98, 11.66], [-8.37, 7.78, 11.64], [-7.37, 8.78, 11.64], [-0.58, 2.98, 11.67], [0.42, 3.99, 11.66], [-2.38, 4.78, 11.7], [-1.38, 5.78, 11.67], [-4.18, 6.58, 11.68], [-3.17, 7.58, 11.67], [-5.97, 8.37, 11.64], [-4.97, 9.38, 11.64], [-7.77, 10.17, 11.65], [-6.77, 11.18, 11.65], [1.81, 3.58, 11.65], [2.82, 4.59, 11.65], [0.02, 5.38, 11.66], [1.02, 6.38, 11.65], [-1.78, 7.18, 11.66], [-0.78, 8.18, 11.66], [-2.88, 7.92, 8.03], [-3.61, 4.21, 8.73]], "top_of_the_easiest_route_A": [[-6.97, 6.8, 17.23], [-3.97, 9.79, 17.23], [-1.1, 0.68, 17.24], [1.9, 3.67, 17.24], [-0.97, 6.79, 17.23], [-3.96, 3.79, 17.23], [-6.03, 8.82, 18.49], [-7.94, 4.73, 18.48], [-3.03, 7.73, 18.48], [-10.98, 5.79, 18.49], [-0.11, 2.76, 18.49], [3.98, 4.66, 18.49], [-9.06, 7.68, 18.49], [1.02, 5.77, 18.49], [-6.03, 2.82, 18.48], [-1.94, 4.73, 18.49], [-3.09, 1.7, 18.49], [-4.93, 5.83, 18.48], [-3.65, 8.9, 14.98], [-4.06, 10.3, 15.0], [-5.46, 10.7, 14.94], [-11.84, 6.1, 14.95], [2.34, 5.91, 14.92], [1.93, 7.3, 14.92], [0.55, 7.71, 14.94], [-5.86, 3.11, 14.93], [-7.25, 3.51, 14.92], [-7.66, 4.9, 14.93], [-9.04, 5.32, 14.94], [-9.45, 6.7, 14.92], [-10.84, 7.1, 14.92], [0.73, 2.5, 14.94], [-1.26, 0.52, 15.0], [-1.66, 1.92, 14.94], [-3.06, 2.31, 14.94], [-3.46, 3.71, 14.98], [-4.86, 4.11, 14.96], [-5.25, 5.51, 14.93], [-6.65, 5.9, 14.96], [-7.05, 7.3, 14.98], [-8.45, 7.71, 14.94], [-8.84, 9.1, 14.94], [-0.66, 2.91, 14.92], [-1.06, 4.31, 14.92], [-2.45, 4.72, 14.94], [-2.86, 6.1, 14.93], [-4.25, 6.51, 14.92], [-4.66, 7.9, 14.93], [-6.04, 8.31, 14.94], [-6.45, 9.7, 14.92], [-7.85, 10.1, 14.92], [3.72, 5.5, 14.94], [1.74, 3.51, 15.0], [1.33, 4.91, 14.95], [-0.06, 5.3, 14.94], [-0.46, 6.7, 15.0], [-1.86, 7.11, 14.98], [-2.26, 8.5, 14.94], [-4.0, 9.76, 19.61], [-7.0, 6.76, 19.6], [1.95, 3.73, 19.61], [-1.04, 0.73, 19.61], [-4.0, 3.77, 19.59], [-1.0, 6.76, 19.6], [-8.63, 6.23, 1.1], [-4.54, 8.14, 1.1], [-5.63, 5.13, 1.09], [-7.54, 9.21, 1.1], [3.33, 6.2, 1.11], [1.43, 2.11, 1.11], [-5.64, 11.1, 1.11], [-1.54, 3.22, 1.1], [-2.64, 6.24, 1.08], [1.46, 8.13, 1.08], [0.34, 5.11, 1.09], [-1.53, 9.24, 1.09], [-6.58, 7.18, 2.29], [-3.59, 10.18, 2.28], [-0.62, 1.17, 2.29], [2.39, 4.15, 2.29], [-0.59, 7.18, 2.26], [-3.58, 4.19, 2.27], [-5.62, 9.21, 3.48], [-7.56, 5.15, 3.49], [-2.63, 8.15, 3.44], [-10.56, 6.21, 3.48], [0.36, 3.19, 3.49], [4.42, 5.13, 3.48], [-8.62, 8.12, 3.47], [1.45, 6.2, 3.44], [-5.62, 3.24, 3.42], [-1.55, 5.14, 3.44], [-2.64, 2.15, 3.46], [-4.56, 6.22, 3.47], [-3.6, 10.17, 4.68], [-6.58, 7.18, 4.68], [2.39, 4.15, 4.68], [-0.62, 1.17, 4.7], [-3.58, 4.2, 4.67], [-0.59, 7.19, 4.62], [-8.61, 6.2, 5.87], [-4.54, 8.13, 5.86], [-5.62, 5.14, 5.84], [-7.54, 9.22, 5.86], [3.29, 6.21, 5.82], [1.43, 2.1, 5.87], [-5.66, 11.12, 5.85], [-1.57, 3.22, 5.83], [-2.64, 6.23, 5.8], [-4.54, 2.15, 5.77], [0.34, 5.11, 5.78], [-1.54, 9.26, 5.8], [-6.55, 7.17, 7.16], [-3.6, 10.17, 7.14], [-0.64, 1.21, 7.17], [2.38, 4.11, 7.12], [-0.58, 7.19, 6.96], [-3.58, 4.15, 7.13], [-5.73, 9.32, 8.08], [-7.46, 5.04, 8.08], [-4.44, 6.25, 8.08], [-10.52, 6.24, 8.12], [0.16, 3.36, 8.04], [4.38, 5.16, 8.15], [-8.65, 8.04, 8.11], [1.37, 5.87, 8.35], [-5.58, 3.27, 8.29], [-1.6, 5.31, 8.2], [-2.88, 1.94, 7.99], [-3.58, 8.98, 11.65], [-8.57, 3.99, 11.65], [-5.38, 10.78, 11.64], [-10.37, 5.79, 11.63], [2.41, 5.98, 11.67], [-2.58, 1.0, 11.66], [0.61, 7.78, 11.7], [-4.38, 2.79, 11.68], [-7.18, 3.59, 11.68], [-6.17, 4.59, 11.66], [-8.97, 5.38, 11.64], [-7.97, 6.39, 11.64], [-10.77, 7.18, 11.64], [-9.77, 8.18, 11.64], [-1.19, 0.59, 11.65], [-0.18, 1.6, 11.64], [-2.98, 2.39, 11.66], [-1.98, 3.39, 11.64], [-4.78, 4.18, 11.66], [-3.78, 5.19, 11.65], [-6.58, 5.98, 11.65], [-5.57, 6.99, 11.64], [-8.38, 7.78, 11.63], [-7.37, 8.78, 11.64], [-0.59, 2.99, 11.64], [0.42, 3.99, 11.66], [-2.38, 4.79, 11.64], [-1.38, 5.79, 11.66], [-4.18, 6.58, 11.65], [-3.18, 7.59, 11.66], [-5.98, 8.38, 11.63], [-4.97, 9.38, 11.63], [-7.78, 10.18, 11.65], [-6.77, 11.18, 11.65], [1.81, 3.59, 11.66], [2.81, 4.59, 11.66], [0.01, 5.38, 11.68], [1.01, 6.39, 11.7], [-1.78, 7.18, 11.68], [-0.78, 8.18, 11.69], [-2.63, 8.12, 8.08], [-5.73, 1.39, 8.72]]}, "notes_on_the_results": {"doubts": ["For C as an interstitial, at the interface: in RPBE+D4, the program warns that its dispersion energy in the cell without the defect may not compare with other structures'.", "For C as an interstitial, at the interface: in RPBE+D4, the program warns that its dispersion energy at its lowest form may not compare with other structures'.", "For C as an interstitial, at the interface: in RPBE+D4, the program warns that its dispersion energy at its highest point along [010] may not compare with other structures'.", "For C as an interstitial, at the interface: in RPBE+D4, the program warns that its dispersion energy at its highest point along [-100] may not compare with other structures'."]}, "run_times": ["r²SCAN+rVV10 stresses of the perfect crystal, for its lattice, in the DFT code (6 atoms): 122 s on 16 vCPUs (AMD EPYC).", "search for forms and paths on the learned potential PET-MAD (171 atoms): 7,195 s on 16 vCPUs (Intel Xeon).", "r²SCAN+rVV10 relaxations of forms, paths and saddles in the DFT code, 14 runs (97 to 171 atoms): 108 to 2,054 s each on 8 vCPUs (AMD EPYC, AMD EPYC 9755, Intel Xeon).", "force constants on the learned potential PET-MAD, from which DFT's optimiser starts, 26 runs (171 atoms): 44 to 371 s each on 8 vCPUs (AMD EPYC, Intel Xeon).", "search for forms and paths on the learned potential PET-MAD, 16 runs (97 to 171 atoms): 2 to 1,500 s each on 8 vCPUs (AMD EPYC, Intel Xeon).", "r²SCAN+rVV10 relaxations of forms, paths and saddles in the DFT code, 29 runs (171 atoms): 13 to 146 s each on one H100.", "r²SCAN+rVV10 single point, with a search for lower electronic states, in the DFT code, 11 runs (171 atoms): 33 to 47 s each on one H100.", "rev-vdW-DF2 stresses of the perfect crystal, for its lattice, in the DFT code (6 atoms): 88 s on 16 vCPUs (AMD EPYC).", "rev-vdW-DF2 single point, with a search for lower electronic states, in the DFT code, 4 runs (171 atoms): 21 to 29 s each on one H100.", "RPBE+D4 stresses of the perfect crystal, for its lattice, in the DFT code (6 atoms): 64 s on 16 vCPUs (AMD EPYC).", "RPBE+D4 single point, with a search for lower electronic states, in the DFT code, 4 runs (171 atoms): 19 to 23 s each on one H100.", "r²SCAN+rVV10 single point, with a search for lower electronic states, in the DFT code (170 atoms): 33 s on one H200.", "rev-vdW-DF2 single point, with a search for lower electronic states, in the DFT code (170 atoms): 34 s on one H200.", "RPBE+D4 single point, with a search for lower electronic states, in the DFT code (170 atoms): 17 s on one H200.", "r²SCAN+rVV10 single point, with a search for lower electronic states, in the DFT code, 3 runs (96 to 97 atoms): 280 to 376 s each on 8 vCPUs (AMD EPYC, AMD EPYC 9755).", "rev-vdW-DF2 single point, with a search for lower electronic states, in the DFT code, 3 runs (96 to 97 atoms): 227 to 239 s each on 8 vCPUs (AMD EPYC, AMD EPYC 9755).", "RPBE+D4 single point, with a search for lower electronic states, in the DFT code, 3 runs (96 to 97 atoms): 183 to 226 s each on 8 vCPUs (AMD EPYC, AMD EPYC 9755)."]}